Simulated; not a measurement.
{"property": "how strain changes a point defect's energies", "host": "zinc-blende GaAs", "formula": "GaAs", "defect": "Be on a site of Ga paired with S on a site of As", "symbol": "Be_Ga–S_As", "method": "Plane-wave PAW DFT, in a supercell of 256 sites with one k-point away from Γ, Gaussian smearing of 0.01 eV and no symmetry, at 0 K and without vibrations, dispersion or spin–orbit coupling. Each charge starts from its own lowest site, structure and spin, which a search of many sites, rebonded shapes and random moves had found in r²SCAN and HSE06, without strain and with an older build. HSE06 relaxed the atoms to 0.005 eV/Å without strain, and to 0.01 at each strain of the series. DD-r²SCAN and r²SCAN each moved the atoms again, without strain. Each method has its own lattice and elastic constants, and its cutoff's middle is 390 eV in HSE06, 450 eV in DD-r²SCAN and 450 eV in r²SCAN. DD-r²SCAN is a dielectric-dependent global hybrid on r²SCAN, whose 8.6% of exact exchange is the inverse of r²SCAN's optical permittivity. G₀W₀ gives only the slope of the host's gap, on r²SCAN's orbitals and lattice and among 6×6×6 k-points, and warned that its gap or screening isn't converged. Each relaxed cell was searched for lower electronic states. A strained one starts from the unstrained structure and magnetic order, so another form may come lower under strain. Dipoles come from the stress less the perfect supercell's, averaged over the defect's own symmetry.", "known_error": "Against measurements, and as a share of their mean size, HSE06 missed the volumes of 12 dopants in Si, Ge, GaAs and diamond by 20% on average, the pressure shifts of 16 levels in Si, Ge, GaAs and InP by 19%, and the traceless dipoles of 6 defects in Si and diamond by 26%, with every clear sign right. Most of those levels' shifts are largely the band's own. No other host was checked, and so no oxide or nitride.", "definitions": "Strain and stress are positive in tension. The conventional cell's a lies along x and its b in the plane of x and y, and tensors are listed as xx, yy, zz, yz, xz and xy. The elastic dipole is minus the formation energy's slope in the strain, with the atoms' chemical potentials fixed. The relaxation volume is that energy's slope in the pressure, where 1 Å³ is 6.24 meV/GPa. It's the crystal's change of volume at a fixed number of sites. An atom's listed neighbours are only its nearest, and may leave out bonds that are over about a tenth longer. Under biaxial strain the crystal is a film on the named plane with a free face, and under uniaxial stress a bar along the named direction with free sides, both by linear elasticity.", "notes": [], "host_crystal": {"space_group": "F-43m", "a_b_c_Å": {"HSE06": [5.684, 5.684, 5.684], "DD-r²SCAN": [5.658, 5.658, 5.658], "r²SCAN": [5.668, 5.668, 5.668]}, "volume_per_atom_Å3": {"HSE06": 22.95, "DD-r²SCAN": 22.64, "r²SCAN": 22.76}, "bulk_modulus_GPa": {"HSE06": 72, "DD-r²SCAN": 75, "r²SCAN": 72}, "elastic_constants_in_HSE06_GPa": {"C11": 117, "C12": 50, "C44": 60}, "band_gap_eV": {"HSE06": 1.28, "DD-r²SCAN": 1.4, "r²SCAN": 0.96}, "gap_under_pressure_meV_per_GPa": {"HSE06": 117.0, "DD-r²SCAN": 113.9, "r²SCAN": 110.7, "G₀W₀": 123.9}}, "states": [{"charge": 0, "net_spin_μB": 0, "structure_in_HSE06": {"point_group_within_0.04_Å": "3m", "in_words": "One Be has 1 S at 2.29 Å and 3 As at 2.29 to 2.30 Å, and lies on a site of Ga, which in the perfect crystal has 4 neighbours at a mean 2.46 Å. One S has 1 Be at 2.29 Å and 3 Ga at 2.48 Å, and lies on a site of As, which in the perfect crystal has 4 neighbours at a mean 2.46 Å.", "nearest_atoms_Å": ["S -0.66 -0.66 -0.66", "Be 0.66 0.66 0.66", "As 2.00 2.01 -0.63", "As 2.01 -0.63 2.01", "As -0.63 2.01 2.01", "Ga 0.71 -2.12 -2.12", "Ga -2.12 0.71 -2.12", "Ga -2.12 -2.12 0.71"]}, "Bader_charges_and_volumes_in_HSE06": "Be +1.57 e and 2.9 Å³; S -1.12 e and 29.0 Å³; the perfect host's As -0.82 e and 29.4 Å³; the perfect host's Ga +0.82 e and 16.5 Å³", "elastic_dipole_eV": {"HSE06": [-7.7, -7.7, -7.7, 0.0, 0.0, 0.0], "DD-r²SCAN": [-7.4, -7.4, -7.4, 0.0, 0.0, 0.0], "r²SCAN": [-7.3, -7.3, -7.3, 0.0, 0.0, 0.0]}, "relaxation_volume_Å3": {"HSE06": -17.0, "DD-r²SCAN": -15.9, "r²SCAN": -16.2}, "slopes_of_the_formation_energy": {"meV_per_%_of_biaxial_strain": {"(0 0 1)": {"HSE06": 88, "DD-r²SCAN": 85, "r²SCAN": 84}}, "meV_per_%_of_strain_under_uniaxial_stress": {"[1 1 0]": {"HSE06": 43, "DD-r²SCAN": 42, "r²SCAN": 41}}}}], "agreement_of_the_methods": "Each of the defect's volumes and slopes has 3 methods. Of the 3 that aren't close to zero, they agree on every sign, and their range is a median 5% of the largest size.", "series_in_HSE06": {"hydrostatic_pressure": {"volume_change_%": [-1.5, 0.0, 1.5], "pressure_GPa": [1.12, 0.0, -1.04], "band_gap_eV": [1.413, 1.285, 1.158], "charge_0": {"change_in_formation_energy_meV": [-118, 0, 112], "mean_distance_from_Be_to_its_1_nearest_S_Å": [2.274, 2.295, 2.32], "mean_distance_from_S_to_its_1_nearest_Be_Å": [2.274, 2.295, 2.32]}}, "biaxial_strain_on_(0 0 1)": {"strain_%": [-2.0, -1.0, 0.0, 1.0, 2.0], "stress_GPa": [-2.67, -1.29, 0.0, 1.2, 2.32], "volume_change_per_unit_strain": 1.15, "band_gap_eV": [1.392, 1.342, 1.285, 1.114, 0.947], "charge_0": {"change_in_formation_energy_meV": [-189, -91, 0, 85, 164], "mean_distance_from_Be_to_its_1_nearest_S_Å": [2.265, 2.28, 2.295, 2.312, 2.329], "mean_distance_from_S_to_its_1_nearest_Be_Å": [2.265, 2.28, 2.295, 2.312, 2.329]}}, "uniaxial_stress_along_[1 1 0]": {"strain_%": [-1.0, 0.0, 1.0], "stress_GPa": [-1.25, 0.0, 1.19], "volume_change_per_unit_strain": 0.56, "band_gap_eV": [1.27, 1.285, 1.2], "charge_0": {"change_in_formation_energy_meV": [-45, 0, 42], "mean_distance_from_Be_to_its_1_nearest_S_Å": [2.275, 2.295, 2.319], "mean_distance_from_S_to_its_1_nearest_Be_Å": [2.275, 2.295, 2.319]}}}, "run_times": ["HSE06 relaxation and search for lower states of the perfect supercell, in the DFT code (256 atoms): 90 s on one H200.", "HSE06 relaxation and search for lower states, in the DFT code (256 atoms): 98 s on one H100.", "HSE06 relaxations and searches for lower states under strain of the perfect supercell, in the DFT code, 3 runs (256 atoms): 169 to 311 s each on one H200.", "HSE06 relaxations and searches for lower states under strain, in the DFT code (256 atoms): 725 s on one H100.", "DD-r²SCAN relaxation and search for lower states of the perfect supercell, in the DFT code (256 atoms): 122 s on one H200.", "DD-r²SCAN relaxation and search for lower states, in the DFT code (256 atoms): 139 s on one H100.", "r²SCAN relaxation and search for lower states of the perfect supercell, in the DFT code (256 atoms): 281 s on 32 vCPUs (AMD EPYC).", "r²SCAN relaxation and search for lower states, in the DFT code (256 atoms): 1,016 s on 32 vCPUs (Intel Xeon Platinum 8488C)."]}